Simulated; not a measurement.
{"material": "amorphous As₄₅Ge₁₄S₂₃.₄Te₁₇.₆", "family": "chalcogenide glasses", "design": {"Ge": 14, "As": 45, "Sb": 0, "Si": 0, "Ga": 0, "chalcogens": {"S": 57, "Te": 43}}, "nominal_atomic_percent": {"As": 45, "Ge": 14, "S": 23.37, "Te": 17.63}, "method": "One small cell of this glass, which a learned potential quenched from the melt. r²SCAN-D3 in the DFT code relaxed the atoms without spin, in a cell whose volume the potential had set, and HSE06 was run on the result. A gap lies between a cell's highest filled and lowest empty levels at Γ. The gap without tail states leaves about four orbitals per hundred atoms out of each band. The formation energy is from the elements' crystals, with no correction. The quench is many orders of magnitude faster than any real melt's, and the glass has no hydrogen or pores, so a deposited film may be denser or lighter. This composition may crystallise or unmix when it is really melted. In tests r²SCAN-D3 lowered the potential's resting cells by 20 to 75 meV/atom, so the potential's structures are approximate.", "check_against_measurements": "None of these values has been checked against measurements.", "atoms_in_the_cell": {"As": 36, "Ge": 11, "S": 19, "Te": 14}, "shows_crystalline_order": false, "formation_energy_ev_per_atom": 0.002, "r2scan_gap_ev": 0.582, "r2scan_gap_without_tail_states_ev": 1.368, "hse06_gap_ev": 0.879, "hse06_gap_without_tail_states_ev": 1.779, "relaxation": {"converged": true, "steps": 10, "energy_change_ev": -1.776, "largest_force_left_ev_per_angstrom": 0.049}, "structure_from_the_learned_potential": {"cubic_cell_side_angstrom": 13.231, "positions_angstrom": {"As": [[2.692, 7.276, 3.203], [12.365, 8.125, 5.224], [4.147, 3.775, 12.378], [3.851, 11.69, 8.837], [2.168, 6.701, 11.499], [0.102, 8.959, 9.219], [1.687, 11.802, 10.067], [11.471, 4.677, 6.234], [10.901, 6.8, 11.096], [8.717, 3.718, 11.977], [12.002, 12.572, 10.767], [3.468, 1.594, 9.213], [5.488, 12.126, 10.595], [0.293, 12.649, 1.702], [0.412, 4.28, 5.052], [8.043, 0.061, 7.121], [10.712, 5.026, 12.786], [13.2, 6.617, 10.128], [7.737, 6.805, 10.355], [10.247, 2.351, 8.632], [1.662, 4.206, 7.192], [8.849, 13.226, 10.837], [9.074, 6.063, 1.143], [5.645, 5.147, 3.145], [3.021, 3.825, 10.155], [10.157, 13.113, 8.677], [7.678, 3.763, 6.474], [8.32, 11.234, 5.743], [5.665, 1.833, 12.321], [5.958, 1.271, 9.942], [2.304, 2.606, 0.392], [0.653, 0.507, 3.915], [11.269, 2.206, 6.392], [11.302, 8.691, 12.624], [8.94, 1.81, 5.559], [4.138, 13.097, 12.438]], "Ge": [[3.279, 8.918, 11.441], [2.541, 9.726, 3.74], [6.115, 13.004, 2.603], [10.848, 10.403, 10.899], [5.669, 2.689, 3.607], [12.778, 4.774, 8.381], [0.112, 10.107, 4.1], [0.785, 5.193, 1.023], [5.116, 10.088, 1.261], [0.462, 6.485, 3.998], [6.246, 11.138, 4.262]], "S": [[4.287, 1.13, 2.672], [10.621, 0.402, 12.198], [12.078, 3.085, 9.758], [5.472, 6.461, 10.551], [0.515, 3.652, 12.657], [5.124, 8.672, 12.761], [2.374, 4.086, 2.151], [6.339, 11.901, 0.63], [8.68, 10.969, 11.132], [1.301, 7.255, 0.247], [12.325, 5.763, 2.326], [11.176, 9.417, 8.852], [6.238, 9.233, 3.004], [2.263, 0.675, 11.038], [12.451, 10.695, 2.1], [3.062, 10.782, 1.809], [7.375, 4.991, 0.089], [8.367, 4.659, 9.946], [1.981, 10.68, 11.991]], "Te": [[3.972, 10.992, 5.526], [12.821, 12.089, 5.675], [7.948, 5.347, 4.368], [8.009, 7.313, 7.763], [4.885, 4.984, 8.74], [11.875, 1.341, 2.457], [7.96, 1.645, 2.663], [1.384, 1.622, 7.336], [5.407, 2.45, 6.208], [4.178, 6.247, 5.062], [1.13, 8.079, 6.903], [8.813, 8.51, 0.203], [3.96, 9.093, 8.932], [7.294, 9.956, 7.784]]}}, "structure_relaxed_by_dft": {"cubic_cell_side_angstrom": 13.231, "positions_angstrom": {"As": [[2.666, 7.25, 3.231], [12.318, 8.287, 5.219], [4.121, 3.709, 12.325], [3.885, 11.671, 8.858], [2.081, 6.577, 11.547], [0.195, 9.008, 9.142], [1.669, 11.822, 10.048], [11.506, 4.707, 6.375], [10.968, 6.985, 11.023], [8.873, 3.95, 11.818], [12.237, 12.724, 10.927], [3.661, 1.507, 9.153], [5.534, 12.158, 10.613], [0.097, 12.724, 1.601], [0.437, 4.273, 5.185], [8.027, 13.228, 7.295], [10.94, 5.164, 12.647], [13.204, 6.662, 10.027], [7.694, 6.859, 10.123], [10.299, 2.284, 8.75], [1.811, 4.139, 7.247], [8.959, 13.151, 10.764], [9.366, 6.138, 1.103], [5.595, 5.121, 3.102], [2.966, 3.659, 10.139], [10.375, 13.016, 8.714], [7.534, 3.532, 6.51], [8.339, 11.227, 5.747], [5.628, 1.77, 12.355], [5.967, 1.313, 9.963], [2.326, 2.565, 0.433], [0.533, 0.654, 3.823], [11.215, 2.248, 6.517], [11.606, 8.737, 12.643], [8.881, 1.651, 5.681], [4.107, 13.031, 12.472]], "Ge": [[3.223, 8.824, 11.412], [2.524, 9.677, 3.756], [5.965, 12.976, 2.629], [11.125, 10.525, 10.943], [5.433, 2.653, 3.586], [12.928, 4.596, 8.43], [0.094, 10.215, 4.065], [0.733, 5.116, 1.146], [5.013, 10.045, 1.251], [0.463, 6.527, 4.192], [6.193, 11.103, 4.315]], "S": [[4.074, 0.997, 2.789], [10.631, 0.527, 12.154], [12.138, 3.109, 9.906], [5.543, 6.31, 10.702], [0.472, 3.605, 12.786], [5.061, 8.597, 12.793], [2.397, 4.044, 2.194], [6.158, 11.911, 0.628], [8.933, 10.932, 11.166], [1.223, 7.134, 0.277], [12.327, 5.741, 2.494], [11.299, 9.583, 8.798], [6.254, 9.259, 2.925], [2.372, 0.661, 10.934], [12.372, 10.721, 2.106], [2.983, 10.737, 1.814], [7.596, 5.264, 13.139], [8.488, 4.783, 9.733], [1.887, 10.576, 11.935]], "Te": [[3.978, 10.71, 5.62], [12.821, 12.207, 5.62], [7.919, 5.007, 4.236], [7.598, 7.213, 7.488], [4.373, 5.396, 8.772], [11.667, 1.297, 2.433], [7.616, 1.741, 2.537], [1.271, 1.636, 7.027], [5.177, 2.396, 6.166], [4.174, 6.174, 5.034], [1.181, 8.399, 6.817], [9.224, 8.68, 0.462], [3.957, 9.035, 8.938], [7.482, 9.995, 7.843]]}}, "run_times": ["a learned potential's quench at 0.5 K/ps in LAMMPS, 4 melts to a run, 4 runs (399 to 401 atoms): 7,708 to 8,083 s each on 4 vCPUs (AMD EPYC).", "a learned potential's quench of 6 small cells in LAMMPS (80 atoms): 286 s on 4 vCPUs (AMD EPYC).", "r²SCAN-D3 relaxation, 6 runs (79 to 81 atoms): 65 to 257 s each on 16 vCPUs (AMD EPYC, Intel Xeon).", "r²SCAN-D3 single point, 6 runs (79 to 81 atoms): 8 to 16 s each on 16 vCPUs (AMD EPYC, Intel Xeon).", "HSE06 single point, 6 runs (79 to 81 atoms): 23 to 39 s each on 16 vCPUs (AMD EPYC)."]}